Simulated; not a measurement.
{"material": "P6/mmm TaB₂(10-11) on Ia-3 In₂O₃(110)", "family": "metals on semiconductors and insulators", "design": {"substrate": "In2O3", "film": "TaB2", "fit": 1}, "method": "One abrupt interface between two stoichiometric slabs in vacuum, at 0 K, with the film strained to the substrate. Indices are on the axes of each space group's standard setting. Each crystal was relaxed beforehand in r²SCAN+rVV10 in VASP. The learned potential PET-MAD ranked its faces and endings, and with D3 chose the arrangement, and but for magnetic metals and some other magnets set the film's thinning and inner displacements and each slab's far face, which DFT holds as they are. r²SCAN+rVV10 in our DFT code (PAW, 480 eV, dipole correction) relaxed up to 6 Å on each side of the interface, and the same atoms of each slab alone, for up to three pairs of endings. The values are those of the pair with the highest work of separation less the cost of its two cuts, which is the potential's less what the bare slabs gain in DFT. Band edges are those of the unstrained bulk crystals in HSE06, plus any spin–orbit shift from r²SCAN in VASP, lined up by the atoms' potentials in each slab's middle, and followed to the interface along any field there.", "check_against_measurements": {"summary": "The barriers were compared with published measurements on 249 pairs, whatever face was measured and with a pair's two barriers related by its measured gap, and were 0.45 eV off for electrons and 0.53 for holes (root mean square), with the largest misses on wide gaps. Their differences between two substrates under one metal beat predicting none, though for electrons only narrowly without the gaps of over 5 eV, but those between two metals on one substrate didn't: they were 0.44 eV off against 0.38, though 70% of those measured at 0.2 eV or more had the right sign. The works were compared with those of 62 pairs, mostly from liquid drops on ceramics or glass and then raised by 28% (the median by which the solid metals' calculated surface energies exceed their liquids' measured surface tensions), and were 0.76 J/m² too high on average, most of all on nitrides, SiC and diamond, and their differences were worse than predicting none (1.04 against 0.54 J/m²). The dipole is unchecked. Where two metals' barriers were calculated to differ by 0.65 eV or more, the measured difference was typically a third of that, so a ranking of metals is the calculation's, and may not hold in real contacts. The 25 electron barriers that were calculated at 0.6 eV or less, with 1.5 eV or more for holes, were 0.5 eV too low on average. About a fifth of the library was added after this comparison: most of its magnets, ordered alloys and semimetals, every crystal of over 24 atoms, and those with Pr, Nd or a noble gas. Eleven electron barriers with those metals, seven of them Cr's, were then 0.77 eV off, or 0.43 without Cr on BN, which was 2.2 eV too low. Three more were stopped unfinished.", "properties": {"electron barrier": {"bar": "missed, with an error in a change of substrate of 0.63 eV, against a bar of 0.40 and 1.31 for predicting no change", "least_change_taken_as_resolved": "0.65 eV"}, "hole barrier": {"bar": "missed, with an error in a change of substrate of 0.80 eV, against a bar of 0.40 and 1.71 for predicting no change", "least_change_taken_as_resolved": "0.8 eV"}}, "failed": {"a barrier's change between two metals on one substrate": "an error of 0.44 eV, against a bar of 0.40 and 0.38 for predicting no change", "work of separation": "an error in a change of 1.04 J/m², against a bar of 0.45 and 0.54 for predicting no change"}}, "known_limit": "Against measurements of liquid metals on crystals with a gap, this method's works of separation did worse than predicting no change. They are those of ideal, clean faces, and can be many times the measured ones, above all on diamond, SiC and nitrides.", "warnings": ["Only those faces of In₂O₃ that have small cells were tried, so it may have one of lower energy.", "Nothing tests how far the two crystals would react in time, or whether this interface could be grown. Other faces, endings or oxygen contents can give very different values."], "caution": "Some of these results are doubtful; see the notes after them.", "substrate": {"formula": "In2O3", "space_group": "Ia-3", "lattice_lengths_A": [10.15, 10.15, 10.15], "face": "(110)", "cells_in_the_ending": 1, "outer_planes_before_relaxing": "InO₃, In₃O₂ at 0.4 Å, O at 0.6 Å, In₃O₃ at 2.0 Å", "on_the_relaxed_bare_face": "each element's outermost atom lies at a depth of 0.0 Å for O and 0.3 Å for In", "hse06_gap_eV": 2.6, "r2scan_rvv10_gap_without_spin_orbit_coupling_eV": 1.61, "spin_orbit_coupling_included": true, "bare_ionisation_energy_eV": 7.15, "bare_electron_affinity_eV": 4.54}, "film": {"formula": "TaB2", "space_group": "P6/mmm", "lattice_lengths_A": [3.082, 3.082, 3.31], "face": "(10-11)", "cells_in_the_ending": 1, "outer_planes_before_relaxing": "B, Ta at 0.3 Å, B at 0.7 Å, B at 2.1 Å", "on_the_relaxed_bare_face": "each element's outermost atom lies at a depth of 0.0 Å for B and 0.5 Å for Ta", "note": "The lattice lengths are the unstrained crystal's, and the bare levels the strained film's.", "bare_work_function_eV": 4.47}, "fit": "6 cells of TaB₂(10-11) on 1 of In₂O₃(110), with [1-210] along [1-1-1], in 72.9 Å² and 228 atoms; the film is strained by −2.5% and −4.9% in the plane and +1.7% along its normal", "values": {"electron_barrier_eV": -0.51, "hole_barrier_eV": 3.11, "work_of_separation_J_per_m2": 1.76, "shortest_distance_across_A": 1.43, "interface_dipole_eV": 0.44}, "standard_errors": {"work_of_separation_J_per_m2": 0.04, "electron_barrier_eV": 0.51, "hole_barrier_eV": 0.51, "interface_dipole_eV": 0.51}, "definitions": {"electron_barrier_eV": "The substrate's conduction edge less the Fermi level.", "hole_barrier_eV": "The Fermi level less the substrate's valence edge.", "work_of_separation_J_per_m2": "The energy to part the interface into two relaxed slabs, with the film still strained.", "shortest_distance_across_A": "The shortest distance between an atom of the substrate and one of the film.", "interface_dipole_eV": "How far joining raises the film's levels against the substrate's, from where a common vacuum level puts them.", "standard_errors": "Rough allowances for tied endings, a field in a slab, charge in r²SCAN's bands or a semimetal's gap on the k-mesh. They aren't statistical, and leave out the method's own error."}, "search": ["the learned potential PET-MAD, with D3's dispersion, relaxed 64 placings of 2 pairs of endings, and has a work of separation of 1.96 J/m² for this one", "In₂O₃ ends, before relaxing and in one cell of its face, in InO₃, In₃O₂ at 0.4 Å, O at 0.6 Å, In₃O₃ at 2.0 Å", "TaB₂ ends, before relaxing and in one cell of its face, in B, Ta at 0.3 Å, B at 0.7 Å, B at 2.1 Å"], "other_endings": ["in the same DFT with In₂O₃ ending in In₃O₃, InO₃ at 0.4 Å, InO₃ at 1.8 Å, In₃O₂ at 2.1 Å, which ranks 0.08 J/m² behind: electron barrier −0.37 eV, hole barrier 2.97 eV, dipole +0.34 eV and work of separation 1.69 J/m², with a bare ionisation energy of 7.11 eV for In₂O₃ and B–O nearest across (its joined cell's furthest atom, of O, moved 1.26 Å; less sure, for charge in r²SCAN's own bands, a negative barrier, a rearranged joined cell and the start of a reaction or of mixing)", "another pair of endings ties with the first, in this ranking or in the potential's alone, so its values could have come first"], "bonding": "shortest distance across 1.43 Å (B–O, the film's atom first); contacts within 1.17 times their covalent radii and 0.7 Å of both atoms' shortest: B–O 1.4 per nm² at 1.43 Å, Ta–O 2.7 per nm² at 1.80–2.24 Å, B–In 1.4 per nm² at 2.36 Å, Ta–In 2.7 per nm² at 2.77–3.18 Å", "structure": {"cell_A": [[8.79, 0.0, 0.0], [-2.93, 8.288, 0.0], [0.0, 0.0, 48.0]], "symbols": "In O O O In In O O O In O O In O In In O In O O In O O O In In O O O In O O In O In In O In O O In O O O In In O O O In O O In O In In O In O O In O O O In In O O O In O O In O In In O In O O In O O O In In O O O In O O In O In In O In O O In O O O In In O O O In O O In O In In O In O O B Ta B B Ta B B Ta B B Ta B B Ta B B Ta B B Ta B B Ta B B Ta B B Ta B B Ta B B Ta B B Ta B B Ta B B Ta B B Ta B B Ta B B Ta B B Ta B B Ta B B Ta B B Ta B B Ta B B Ta B B Ta B B Ta B B Ta B B Ta B B Ta B B Ta B B Ta B B Ta B B Ta B B Ta B B Ta B B Ta B", "substrate_atoms": 120, "positions_from_the_learned_potential_A": [[4.8, 3.09, 7.55], [0.32, 7.02, 7.33], [0.9, 1.31, 7.34], [5.42, 1.06, 7.44], [7.55, 1.3, 7.64], [1.69, 5.52, 7.6], [5.0, 7.52, 7.63], [6.85, 3.38, 7.58], [3.66, 4.84, 7.51], [-1.68, 7.5, 7.78], [0.86, 4.15, 8.92], [3.6, 2.32, 9.08], [4.21, 0.16, 8.96], [6.55, 5.87, 9.21], [1.47, 2.08, 9.25], [4.42, 6.23, 9.19], [2.29, 6.6, 9.35], [-1.25, 4.02, 9.5], [-0.66, 1.9, 9.64], [2.13, 0.01, 9.61], [1.68, 5.04, 10.84], [5.02, 7.53, 10.9], [5.0, 0.76, 10.89], [3.89, 4.95, 10.91], [4.2, 2.84, 11.1], [-1.66, 6.98, 11.06], [6.28, 3.26, 11.17], [1.97, 2.92, 11.23], [-0.42, 5.16, 11.22], [7.11, 1.17, 11.33], [-0.69, 8.17, 12.53], [1.97, 6.18, 12.59], [4.2, 6.35, 12.61], [-0.43, 2.22, 12.79], [-1.47, 4.14, 12.85], [4.4, 0.0, 12.85], [6.29, 6.06, 12.92], [1.66, 1.93, 13.09], [3.89, 2.11, 13.11], [6.55, 0.11, 13.18], [-1.27, 7.11, 14.41], [6.29, 3.13, 14.48], [3.89, 5.39, 14.49], [-0.43, 5.05, 14.55], [1.66, 5.46, 14.65], [7.52, 1.31, 14.65], [1.97, 3.35, 14.75], [0.85, 7.53, 14.81], [0.85, 0.76, 14.81], [4.2, 3.25, 14.89], [3.78, 8.29, 16.12], [-2.24, 6.44, 16.18], [7.13, 4.28, 16.2], [3.62, 1.74, 16.38], [4.4, 6.22, 16.44], [1.47, 2.07, 16.44], [-0.69, 2.41, 16.5], [1.66, 8.15, 16.68], [2.24, 5.99, 16.7], [5.01, 4.15, 16.76], [7.52, 0.9, 17.99], [2.08, 3.39, 18.07], [-0.85, 4.9, 18.08], [0.96, 0.79, 18.14], [-1.66, 6.97, 18.24], [4.2, 2.83, 18.24], [0.43, 7.38, 18.34], [4.9, 7.04, 18.4], [5.43, 1.02, 18.4], [1.27, 5.32, 18.48], [5.17, 4.03, 19.71], [7.83, 2.04, 19.77], [1.27, 2.21, 19.79], [2.5, 6.37, 19.97], [4.4, 0.0, 20.03], [-1.47, 4.14, 20.03], [3.36, 1.92, 20.09], [4.59, 6.08, 20.27], [-1.97, 6.25, 20.29], [0.69, 4.26, 20.35], [4.59, 2.97, 21.58], [0.43, 7.27, 21.66], [0.96, 1.24, 21.66], [5.43, 0.9, 21.72], [7.52, 1.31, 21.82], [1.66, 5.46, 21.82], [4.9, 7.49, 21.92], [6.71, 3.39, 21.98], [3.78, 4.9, 21.99], [-1.66, 7.39, 22.06], [0.84, 4.15, 23.34], [3.64, 2.25, 23.38], [4.18, 0.12, 23.36], [6.53, 5.91, 23.64], [1.47, 2.06, 23.59], [4.39, 6.23, 23.56], [2.24, 6.57, 23.7], [-1.28, 4.03, 23.84], [8.11, 1.85, 23.89], [-0.87, 8.28, 23.92], [1.65, 5.05, 25.18], [4.95, 7.53, 25.35], [5.01, 0.72, 25.39], [3.88, 4.84, 25.15], [4.2, 2.79, 25.38], [-1.67, 6.99, 25.45], [6.3, 3.29, 25.48], [1.96, 2.88, 25.59], [-0.43, 5.18, 25.68], [7.07, 1.2, 25.57], [2.23, 0.06, 26.67], [2.19, 6.26, 26.85], [4.25, 6.09, 26.79], [7.93, 2.0, 27.3], [-1.46, 4.13, 27.25], [1.29, 8.13, 27.21], [6.22, 5.98, 27.45], [1.36, 1.86, 27.34], [4.37, 2.42, 27.51], [4.36, 7.54, 28.47], [4.45, 0.77, 40.67], [2.98, 2.5, 40.23], [2.98, 0.14, 40.26], [0.05, 7.35, 38.56], [4.45, 0.84, 38.23], [1.52, 6.78, 37.87], [2.98, 1.52, 36.48], [0.05, 7.47, 36.13], [4.45, 0.99, 35.77], [1.52, 8.18, 34.37], [2.98, 1.7, 34.03], [0.05, 7.65, 33.67], [4.45, 2.4, 32.25], [4.45, 0.03, 31.94], [3.02, 1.85, 31.55], [3.0, 0.77, 30.08], [4.42, 2.57, 29.34], [4.45, 0.15, 29.48], [2.98, 4.91, 40.67], [1.52, 6.64, 40.23], [1.52, 4.29, 40.26], [1.52, 3.21, 38.56], [2.98, 4.98, 38.23], [2.98, 2.64, 37.87], [1.52, 5.66, 36.48], [1.52, 3.32, 36.13], [2.98, 5.13, 35.77], [2.98, 4.04, 34.37], [1.52, 5.84, 34.01], [1.52, 3.5, 33.66], [2.99, 6.53, 32.26], [3.0, 4.21, 31.9], [1.51, 5.97, 31.6], [1.51, 4.92, 29.99], [2.99, 6.67, 29.93], [2.97, 4.34, 29.48], [1.52, 0.77, 40.67], [0.05, 2.5, 40.23], [0.05, 0.14, 40.26], [5.91, 7.35, 38.56], [1.52, 0.84, 38.23], [-1.41, 6.78, 37.87], [0.05, 1.52, 36.48], [5.91, 7.47, 36.13], [1.52, 0.99, 35.77], [-1.41, 8.18, 34.37], [0.05, 1.7, 34.02], [5.91, 7.65, 33.66], [1.53, 2.39, 32.29], [1.52, 0.06, 31.92], [0.04, 1.84, 31.57], [0.06, 0.77, 30.08], [1.54, 2.57, 29.96], [1.52, 0.19, 29.51], [0.05, 4.91, 40.67], [-1.41, 6.64, 40.23], [-1.41, 4.29, 40.26], [7.38, 3.21, 38.56], [0.05, 4.98, 38.23], [0.05, 2.64, 37.87], [-1.41, 5.66, 36.48], [7.38, 3.32, 36.13], [0.05, 5.13, 35.77], [0.05, 4.04, 34.37], [-1.42, 5.84, 34.01], [7.37, 3.5, 33.66], [0.04, 6.54, 32.29], [0.04, 4.2, 31.9], [-1.42, 5.99, 31.58], [-1.41, 4.92, 30.09], [0.04, 6.69, 29.96], [0.04, 4.36, 29.43], [7.38, 0.77, 40.67], [5.91, 2.5, 40.23], [5.91, 0.14, 40.26], [2.98, 7.35, 38.56], [7.38, 0.84, 38.23], [4.45, 6.78, 37.87], [5.91, 1.52, 36.48], [2.98, 7.47, 36.13], [7.38, 0.99, 35.77], [4.45, 8.18, 34.37], [5.91, 1.7, 34.02], [2.99, 7.64, 33.67], [7.37, 2.39, 32.25], [7.37, 0.05, 31.92], [5.89, 1.86, 31.51], [5.88, 0.81, 30.09], [7.4, 2.56, 29.83], [7.35, 0.27, 29.47], [5.91, 4.91, 40.67], [4.45, 6.64, 40.23], [4.45, 4.29, 40.26], [4.45, 3.21, 38.56], [5.91, 4.98, 38.23], [5.91, 2.64, 37.87], [4.45, 5.66, 36.48], [4.45, 3.32, 36.13], [5.91, 5.13, 35.77], [5.91, 4.04, 34.37], [4.45, 5.84, 34.0], [4.45, 3.5, 33.66], [5.91, 6.55, 32.24], [5.91, 4.2, 31.9], [4.47, 5.99, 31.54], [4.45, 4.86, 29.98], [5.95, 6.67, 29.74], [5.94, 4.29, 29.52]], "relaxed_positions_A": [[4.8, 3.09, 7.55], [0.32, 7.02, 7.33], [0.9, 1.31, 7.34], [5.42, 1.06, 7.44], [7.55, 1.3, 7.64], [1.69, 5.52, 7.6], [5.0, 7.52, 7.63], [6.85, 3.38, 7.58], [3.66, 4.84, 7.51], [-1.68, 7.5, 7.78], [0.86, 4.15, 8.92], [3.6, 2.32, 9.08], [4.21, 0.16, 8.96], [6.55, 5.87, 9.21], [1.47, 2.08, 9.25], [4.42, 6.23, 9.19], [2.29, 6.6, 9.35], [-1.25, 4.02, 9.5], [-0.66, 1.9, 9.64], [2.13, 0.01, 9.61], [1.68, 5.04, 10.84], [5.02, 7.53, 10.9], [5.0, 0.76, 10.89], [3.89, 4.95, 10.91], [4.2, 2.84, 11.1], [-1.66, 6.98, 11.06], [6.28, 3.26, 11.17], [1.97, 2.92, 11.23], [-0.42, 5.16, 11.22], [7.11, 1.17, 11.33], [-0.69, 8.17, 12.53], [1.97, 6.18, 12.59], [4.2, 6.35, 12.61], [-0.43, 2.22, 12.79], [-1.47, 4.14, 12.85], [4.4, 0.0, 12.85], [6.29, 6.06, 12.92], [1.66, 1.93, 13.09], [3.89, 2.11, 13.11], [6.55, 0.11, 13.18], [-1.27, 7.11, 14.41], [6.29, 3.13, 14.48], [3.89, 5.39, 14.49], [-0.43, 5.05, 14.55], [1.66, 5.46, 14.65], [7.52, 1.31, 14.65], [1.97, 3.35, 14.75], [0.85, 7.53, 14.81], [0.85, 0.76, 14.81], [4.2, 3.25, 14.89], [3.78, 8.29, 16.12], [-2.24, 6.44, 16.18], [7.13, 4.28, 16.2], [3.62, 1.74, 16.38], [4.4, 6.22, 16.44], [1.47, 2.07, 16.44], [-0.69, 2.41, 16.5], [1.66, 8.15, 16.68], [2.24, 5.99, 16.7], [5.01, 4.15, 16.76], [7.52, 0.9, 17.99], [2.08, 3.39, 18.07], [-0.85, 4.9, 18.08], [0.96, 0.79, 18.14], [-1.66, 6.97, 18.24], [4.2, 2.83, 18.24], [0.43, 7.38, 18.34], [4.9, 7.04, 18.4], [5.43, 1.02, 18.4], [1.27, 5.32, 18.48], [5.17, 4.03, 19.71], [7.83, 2.04, 19.77], [1.27, 2.21, 19.79], [2.5, 6.37, 19.97], [4.4, 0.0, 20.03], [-1.47, 4.14, 20.03], [3.36, 1.92, 20.09], [4.59, 6.08, 20.27], [-1.97, 6.25, 20.29], [0.69, 4.26, 20.35], [4.59, 2.97, 21.58], [0.43, 7.27, 21.66], [0.96, 1.24, 21.66], [5.43, 0.9, 21.72], [7.52, 1.31, 21.82], [1.66, 5.46, 21.82], [4.9, 7.49, 21.92], [6.71, 3.39, 21.98], [3.78, 4.9, 21.99], [-1.66, 7.39, 22.06], [0.84, 4.16, 23.34], [3.63, 2.25, 23.35], [4.19, 0.12, 23.38], [6.54, 5.92, 23.61], [1.46, 2.06, 23.61], [4.39, 6.24, 23.58], [2.24, 6.57, 23.69], [-1.28, 4.04, 23.85], [8.1, 1.84, 23.87], [-0.86, 8.28, 23.92], [1.65, 5.04, 25.19], [4.97, 7.51, 25.38], [4.99, 0.73, 25.4], [3.88, 4.87, 25.16], [4.22, 2.81, 25.34], [-1.66, 7.02, 25.46], [6.3, 3.31, 25.47], [1.98, 2.88, 25.58], [-0.44, 5.22, 25.68], [7.08, 1.2, 25.58], [2.21, 0.06, 26.72], [2.19, 6.23, 26.87], [4.25, 6.1, 26.83], [8.01, 2.01, 27.23], [-1.42, 4.11, 27.28], [1.27, 8.08, 27.22], [6.17, 5.95, 27.63], [1.38, 1.91, 27.38], [4.41, 2.57, 27.47], [4.29, 7.48, 28.58], [4.43, 0.7, 40.83], [2.96, 2.42, 40.39], [2.96, 0.07, 40.42], [0.03, 7.28, 38.72], [4.43, 0.76, 38.4], [1.5, 6.71, 38.04], [2.96, 1.45, 36.64], [0.03, 7.4, 36.29], [4.43, 0.91, 35.94], [1.5, 8.11, 34.53], [2.96, 1.62, 34.19], [0.03, 7.57, 33.81], [4.42, 2.33, 32.38], [4.42, -0.02, 32.07], [2.99, 1.79, 31.69], [2.98, 0.74, 30.17], [4.4, 2.53, 29.27], [4.43, 0.13, 29.55], [2.96, 4.84, 40.83], [1.5, 6.57, 40.39], [1.5, 4.21, 40.42], [1.5, 3.13, 38.72], [2.96, 4.91, 38.4], [2.96, 2.57, 38.04], [1.5, 5.59, 36.64], [1.5, 3.25, 36.29], [2.96, 5.06, 35.94], [2.96, 3.96, 34.53], [1.5, 5.77, 34.18], [1.49, 3.43, 33.81], [2.97, 6.46, 32.4], [2.97, 4.14, 32.07], [1.48, 5.9, 31.73], [1.49, 4.88, 30.01], [2.95, 6.62, 30.07], [2.96, 4.27, 29.63], [1.5, 0.7, 40.83], [0.03, 2.42, 40.39], [0.03, 0.07, 40.42], [5.89, 7.28, 38.72], [1.5, 0.76, 38.4], [-1.43, 6.71, 38.04], [0.03, 1.45, 36.64], [5.89, 7.4, 36.29], [1.5, 0.91, 35.94], [-1.43, 8.11, 34.53], [0.03, 1.62, 34.19], [5.89, 7.58, 33.8], [1.5, 2.32, 32.42], [1.48, -0.02, 32.06], [0.02, 1.77, 31.69], [0.04, 0.72, 30.14], [1.53, 2.51, 30.07], [1.51, 0.11, 29.63], [0.03, 4.84, 40.83], [-1.43, 6.57, 40.39], [-1.43, 4.21, 40.42], [7.36, 3.13, 38.72], [0.03, 4.91, 38.4], [0.03, 2.57, 38.04], [-1.43, 5.59, 36.64], [7.36, 3.25, 36.29], [0.03, 5.06, 35.94], [0.03, 3.96, 34.53], [-1.44, 5.76, 34.16], [7.36, 3.42, 33.81], [0.02, 6.47, 32.42], [0.03, 4.14, 32.05], [-1.45, 5.92, 31.7], [-1.44, 4.87, 30.2], [0.01, 6.64, 30.08], [-0.0, 4.3, 29.53], [7.36, 0.7, 40.83], [5.89, 2.42, 40.39], [5.89, 0.07, 40.42], [2.96, 7.28, 38.72], [7.36, 0.76, 38.4], [4.43, 6.71, 38.04], [5.89, 1.45, 36.64], [2.96, 7.4, 36.29], [7.36, 0.91, 35.94], [4.43, 8.11, 34.53], [5.9, 1.62, 34.18], [2.97, 7.58, 33.8], [7.35, 2.32, 32.4], [7.35, -0.02, 32.02], [5.86, 1.8, 31.66], [5.84, 0.78, 30.2], [7.36, 2.51, 30.03], [7.31, 0.25, 29.54], [5.89, 4.84, 40.83], [4.43, 6.57, 40.39], [4.43, 4.21, 40.42], [4.43, 3.13, 38.72], [5.89, 4.91, 38.4], [5.89, 2.57, 38.04], [4.43, 5.59, 36.64], [4.43, 3.25, 36.29], [5.89, 5.06, 35.94], [5.89, 3.96, 34.53], [4.43, 5.77, 34.2], [4.42, 3.43, 33.81], [5.88, 6.48, 32.37], [5.88, 4.1, 32.11], [4.45, 5.92, 31.66], [4.43, 4.78, 30.15], [5.93, 6.61, 29.75], [5.9, 4.22, 29.71]], "largest_force_eV_per_A": 0.057}, "notes_on_the_results": {"warnings": ["The Fermi level has reached r²SCAN's own conduction band, whose carriers hold it back, so the barriers are less sure. The edges are read just behind the relaxed atoms.", "A negative barrier's size isn't reliable, since the edges were corrected after the charge had settled, and the k-mesh misses the band's extremum. It means that there is little or no barrier, and that the other is about the gap.", "The joined cell has rearranged, moving an atom of O in In₂O₃ by 1.5 Å, and another search could end elsewhere.", "The crystals have begun to react or mix, and the values include that. These atoms have lost at least half of their shortest bonds to their own crystal, and are bonded to the other: 1 O of In₂O₃ (from In to B)."]}, "run_times": ["structure search with the learned potential PET-MAD and D3 (228 atoms): 973 s on 16 vCPUs (AMD EPYC).", "r²SCAN+rVV10 potentials and edges of a bulk crystal in our DFT code (40 atoms): 42 s on 16 vCPUs (Intel Xeon).", "HSE06 band edges of a bulk crystal in our DFT code (40 atoms): 15 s on 60 vCPUs (AMD EPYC).", "r²SCAN+rVV10 relaxation of a slab in our DFT code, 5 runs (108 to 228 atoms): 58 to 852 s each on 16 vCPUs (AMD EPYC).", "r²SCAN+rVV10 single point of a slab in our DFT code, 2 runs (228 atoms): 294 to 296 s each on 60 vCPUs (Intel Xeon).", "r²SCAN+rVV10 single point of a slab in our DFT code, 3 runs (108 to 120 atoms): 62 to 584 s each on 16 vCPUs (AMD EPYC, Intel Xeon)."]}